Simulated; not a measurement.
{"formula": "NbVAs", "space_group": "Pnma", "property": "Bader charges", "method": {"name": "r²SCAN, with Bader's analysis of the density", "program": "our DFT code", "known_error": "In our tests on over 100 crystals, our DFT code's and VASP's mean charges of an element differed by 0.01 e in the median, and by about 0.3 e at most, in perchlorates, where our DFT code's match a calculation with all the electrons."}, "notes": ["A Bader charge is not an oxidation state: in a salt it's usually smaller, and in an alloy it also counts how the atoms share the space.", "Our own script averages the atoms' charges, and gives any maximum of the density on a bond between two like atoms of a non-metal or metalloid to those atoms.", "Electrons between the atoms, as in an electride, count as an atom's unless the density has a maximum there."], "structure": {"cell": {"a": 6.582, "b": 3.491, "c": 7.924}, "sites": [["Nb", "4c", 0.0446, 0.25, 0.1653], ["V", "4c", 0.1327, 0.25, 0.5575], ["As", "4c", 0.2561, 0.25, 0.8597]], "relaxed_in": "r²SCAN", "starting_structure": "a guess, made by putting other elements into another crystal's structure, and relaxing or resizing it with learned potentials"}, "values": {"mean_charges_e": {"Nb": 0.86, "V": 0.7, "As": -1.56}, "mean_basin_volumes_Å3": {"Nb": 15.3, "V": 11.3, "As": 18.9}}, "ground_state": {"method": "r²SCAN", "program": "our DFT code", "energy_above_hull_meV_per_atom": 0, "magnetic_order": "none"}, "run_times": {"this_property": ["Our DFT code, r²SCAN single point with Bader charges (12 atoms, 480 k-points): 44 s on 4 vCPUs (AMD EPYC)."]}}